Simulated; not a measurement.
{"series": "Ions by the loss of X from TeEtX, in the gas", "what_changes": "the ligand X", "about": "These values are gathered from the members' own records, and the series may have further members that aren't given here. A pair of members is compared in the methods that have both. The methods disagree on it if two put it in opposite orders, each by more than any stated margin, and it's otherwise too close to tell if one is within that margin. Signs are counted likewise. A percentage is null where the mean size is within the margin. Agreement between methods doesn't show that they're right.", "quantities": [{"quantity": "the threshold at 0 K of dissociative attachment, with the electron on what is lost, in eV", "methods_and_checks": ["A threshold is the least energy that an electron has to bring for the parts at rest, with no barrier or resonance calculated, and a negative one means that the step gives out energy. Single points in PySCF, in a triple-zeta basis with diffuse functions (quadruple zeta for CCSD(T)), on ωB97X-D3(BJ) structures, with a shared spin–orbit shift and, unless the value is vertical, zero-point energy. A member may never have been made. Each ion has the lowest form that any start reached. Other isomers weren't searched for, and may lie lower. Thresholds of attachment aren't checked against measurements."], "members": [{"member": "e⁻ + TeHEt → TeEt + H⁻ (X = H)", "ωB97M-V": 1.92, "PBE0-D3(BJ)": 2.06, "r²SCAN-D4": 1.99, "B2GP-PLYP-D3(BJ)": 2.11, "CCSD(T)": 1.99}, {"member": "e⁻ + TeEt2 → TeEt + C2H5⁻ (X = Et)", "ωB97M-V": 2.35, "PBE0-D3(BJ)": 2.49, "r²SCAN-D4": 2.37, "B2GP-PLYP-D3(BJ)": 2.43, "CCSD(T)": 2.38}, {"member": "e⁻ + TeEtF → TeEt + F⁻ (X = F)", "ωB97M-V": 0.22, "PBE0-D3(BJ)": 0.25, "r²SCAN-D4": 0.27, "B2GP-PLYP-D3(BJ)": 0.16, "CCSD(T)": 0.26}, {"member": "e⁻ + TeEtCl → TeEt + Cl⁻ (X = Cl)", "ωB97M-V": -0.93, "PBE0-D3(BJ)": -0.82, "r²SCAN-D4": -0.89, "B2GP-PLYP-D3(BJ)": -0.9, "CCSD(T)": -0.89}], "agreement": {"margin": 0.05, "all methods": {"on_each_member's_sign": {"agree": 4, "disagree": 0}, "on_each_pair's_order": {"agree": 6, "disagree": 0}}, "PBE0-D3(BJ) against ωB97M-V": {"on_each_member's_sign": {"agree": 4, "disagree": 0}, "on_each_pair's_order": {"agree": 6, "disagree": 0}, "mean_difference": 0.105, "mean_absolute_difference_as_percent_of_the_mean_size": 7.7, "mean_absolute_difference_in_changes_between_members_as_percent_of_their_mean_size": 3.1}, "r²SCAN-D4 against ωB97M-V": {"on_each_member's_sign": {"agree": 4, "disagree": 0}, "on_each_pair's_order": {"agree": 6, "disagree": 0}, "mean_difference": 0.045, "mean_absolute_difference_as_percent_of_the_mean_size": 3.3, "mean_absolute_difference_in_changes_between_members_as_percent_of_their_mean_size": 1.4}, "B2GP-PLYP-D3(BJ) against ωB97M-V": {"on_each_member's_sign": {"agree": 4, "disagree": 0}, "on_each_pair's_order": {"agree": 6, "disagree": 0}, "mean_difference": 0.06, "mean_absolute_difference_as_percent_of_the_mean_size": 6.6, "mean_absolute_difference_in_changes_between_members_as_percent_of_their_mean_size": 6.9}, "CCSD(T) against ωB97M-V": {"on_each_member's_sign": {"agree": 4, "disagree": 0}, "on_each_pair's_order": {"agree": 6, "disagree": 0}, "mean_difference": 0.045, "mean_absolute_difference_as_percent_of_the_mean_size": 3.3, "mean_absolute_difference_in_changes_between_members_as_percent_of_their_mean_size": 1.0}}}]}